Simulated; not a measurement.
{"series": "Interstitials at the coherent twin boundary on (1 1 1) in fcc Pt", "what_changes": "the guest", "about": "These values are gathered from the members' own records, and the series may have further members that aren't given here. A pair of members is compared in the methods that have both. The methods disagree on it if two put it in opposite orders, each by more than any stated margin, and it's otherwise too close to tell if one is within that margin. Signs are counted likewise. A percentage is null where the mean size is within the margin. Agreement between methods doesn't show that they're right.", "quantities": [{"quantity": "the segregation energy on the lowest site found in the fault's own layers, in eV", "methods_and_checks": ["Each energy is against a site far from the fault, and is negative where the fault binds the guest. r²SCAN relaxed a member in the DFT code, with plane waves and PAW, and any other functional is a single point on that structure, scaled to its own volume but for HSE06 and TASK. These segregation energies haven't been checked against measurements."], "members": [{"member": "interstitial H", "r2SCAN": -0.074, "PBEsol": -0.059, "RPBE": -0.058}, {"member": "interstitial He", "r2SCAN": -0.63, "PBEsol": -0.473, "RPBE": -0.525}, {"member": "interstitial B", "r2SCAN": -0.137, "PBEsol": -0.114, "RPBE": -0.099}, {"member": "interstitial C", "r2SCAN": -0.177, "PBEsol": -0.17, "RPBE": -0.149}, {"member": "interstitial N", "r2SCAN": -0.202, "PBEsol": -0.191, "RPBE": -0.171}, {"member": "interstitial O", "r2SCAN": -0.242, "PBEsol": -0.229, "RPBE": -0.209}, {"member": "interstitial F", "r2SCAN": -0.7, "PBEsol": -0.515, "RPBE": -0.582}], "agreement": {"margin": 0.01, "all methods": {"on_each_member's_sign": {"agree": 7, "disagree": 0}, "on_each_pair's_order": {"agree": 21, "disagree": 0}}, "PBEsol against r2SCAN": {"on_each_member's_sign": {"agree": 7, "disagree": 0}, "on_each_pair's_order": {"agree": 21, "disagree": 0}, "mean_difference": 0.0587, "mean_absolute_difference_as_percent_of_the_mean_size": 19.0, "mean_absolute_difference_in_changes_between_members_as_percent_of_their_mean_size": 28.5}, "RPBE against r2SCAN": {"on_each_member's_sign": {"agree": 7, "disagree": 0}, "on_each_pair's_order": {"agree": 21, "disagree": 0}, "mean_difference": 0.0527, "mean_absolute_difference_as_percent_of_the_mean_size": 17.1, "mean_absolute_difference_in_changes_between_members_as_percent_of_their_mean_size": 15.9}}}]}